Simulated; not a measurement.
{"material": "Cmc2₁ WP₂(010) on P2₁/m ZrS₃(001)", "family": "metals on semiconductors and insulators", "design": {"substrate": "ZrS3", "film": "WP2", "fit": 1}, "method": "One abrupt interface between two stoichiometric slabs in vacuum, at 0 K, with the film strained to the substrate. Indices are on the axes of each space group's standard setting. Each crystal was relaxed beforehand in r²SCAN+rVV10 in VASP. The learned potential PET-MAD ranked its faces and endings, and with D3 chose the arrangement, and but for magnetic metals and some other magnets set the film's thinning and inner displacements and each slab's far face, which DFT holds as they are. r²SCAN+rVV10 in our DFT code (PAW, 480 eV, dipole correction) relaxed up to 6 Å on each side of the interface, and the same atoms of each slab alone, for up to three pairs of endings. The values are those of the pair with the highest work of separation less the cost of its two cuts, which is the potential's less what the bare slabs gain in DFT. Band edges are those of the unstrained bulk crystals in HSE06, plus any spin–orbit shift from r²SCAN in VASP, lined up by the atoms' potentials in each slab's middle, and followed to the interface along any field there.", "check_against_measurements": {"summary": "The barriers were compared with published measurements on 249 pairs, whatever face was measured and with a pair's two barriers related by its measured gap, and were 0.45 eV off for electrons and 0.53 for holes (root mean square), with the largest misses on wide gaps. Their differences between two substrates under one metal beat predicting none, though for electrons only narrowly without the gaps of over 5 eV, but those between two metals on one substrate didn't: they were 0.44 eV off against 0.38, though 70% of those measured at 0.2 eV or more had the right sign. The works were compared with those of 62 pairs, mostly from liquid drops on ceramics or glass and then raised by 28% (the median by which the solid metals' calculated surface energies exceed their liquids' measured surface tensions), and were 0.76 J/m² too high on average, most of all on nitrides, SiC and diamond, and their differences were worse than predicting none (1.04 against 0.54 J/m²). The dipole is unchecked. Where two metals' barriers were calculated to differ by 0.65 eV or more, the measured difference was typically a third of that, so a ranking of metals is the calculation's, and may not hold in real contacts. The 25 electron barriers that were calculated at 0.6 eV or less, with 1.5 eV or more for holes, were 0.5 eV too low on average. About a fifth of the library was added after this comparison: most of its magnets, ordered alloys and semimetals, every crystal of over 24 atoms, and those with Pr, Nd or a noble gas. Eleven electron barriers with those metals, seven of them Cr's, were then 0.77 eV off, or 0.43 without Cr on BN, which was 2.2 eV too low. Three more were stopped unfinished.", "properties": {"electron barrier": {"bar": "missed, with an error in a change of substrate of 0.63 eV, against a bar of 0.40 and 1.31 for predicting no change", "least_change_taken_as_resolved": "0.65 eV"}, "hole barrier": {"bar": "missed, with an error in a change of substrate of 0.80 eV, against a bar of 0.40 and 1.71 for predicting no change", "least_change_taken_as_resolved": "0.8 eV"}}, "failed": {"a barrier's change between two metals on one substrate": "an error of 0.44 eV, against a bar of 0.40 and 0.38 for predicting no change", "work of separation": "an error in a change of 1.04 J/m², against a bar of 0.45 and 0.54 for predicting no change"}}, "known_limit": "Against measurements of liquid metals on crystals with a gap, this method's works of separation did worse than predicting no change. They are those of ideal, clean faces, and can be many times the measured ones, above all on diamond, SiC and nitrides.", "warnings": ["Nothing tests how far the two crystals would react in time, or whether this interface could be grown. Other faces, endings or oxygen contents can give very different values."], "substrate": {"formula": "ZrS3", "space_group": "P2_1/m", "lattice_lengths_A": [5.143, 3.637, 9.022], "face": "(001)", "cells_in_the_ending": 1, "outer_planes_before_relaxing": "S₂, Zr at 1.6 Å, S at 2.5 Å", "on_the_relaxed_bare_face": "each element's outermost atom lies at a depth of 0.0 Å for S and 1.6 Å for Zr", "hse06_gap_eV": 1.97, "r2scan_rvv10_gap_without_spin_orbit_coupling_eV": 1.43, "spin_orbit_coupling_included": true, "bare_ionisation_energy_eV": 6.6, "bare_electron_affinity_eV": 4.64}, "film": {"formula": "WP2", "space_group": "Cmc2_1", "lattice_lengths_A": [3.172, 11.144, 4.972], "face": "(010)", "cells_in_the_ending": 1, "outer_planes_before_relaxing": "P, WP at 1.3 Å", "on_the_relaxed_bare_face": "each element's outermost atom lies at a depth of 0.0 Å for P and 1.4 Å for W", "note": "The lattice lengths are the unstrained crystal's, and the bare levels the strained film's.", "bare_work_function_eV": 5.05}, "fit": "6 cells of WP₂(010) on 5 of ZrS₃(001), with [100] along [1-10], in 93.5 Å² and 228 atoms; the film is strained by +3.0% and −4.0% in the plane and +0.3% along its normal", "values": {"electron_barrier_eV": 0.37, "hole_barrier_eV": 1.6, "work_of_separation_J_per_m2": 0.3, "shortest_distance_across_A": 3.31, "interface_dipole_eV": 0.05}, "standard_errors": {}, "definitions": {"electron_barrier_eV": "The substrate's conduction edge less the Fermi level.", "hole_barrier_eV": "The Fermi level less the substrate's valence edge.", "work_of_separation_J_per_m2": "The energy to part the interface into two relaxed slabs, with the film still strained.", "shortest_distance_across_A": "The shortest distance between an atom of the substrate and one of the film.", "interface_dipole_eV": "How far joining raises the film's levels against the substrate's, from where a common vacuum level puts them."}, "search": ["the learned potential PET-MAD, with D3's dispersion, relaxed 32 placings, and has a work of separation of 0.31 J/m² for this one", "ZrS₃ ends, before relaxing and in one cell of its face, in S₂, Zr at 1.6 Å, S at 2.5 Å", "WP₂ ends, before relaxing and in one cell of its face, in P, WP at 1.3 Å"], "other_endings": [], "bonding": "shortest distance across 3.31 Å (P–S, the film's atom first); contacts within 1.17 times their covalent radii and 0.7 Å of both atoms' shortest: none", "structure": {"cell_A": [[3.637, 5.143, 0.0], [-10.91, 10.286, 0.0], [0.0, 0.0, 56.0]], "symbols": "S S Zr S S Zr S S S S Zr S S Zr S S S S Zr S S Zr S S S S Zr S S Zr S S S S Zr S S Zr S S S S Zr S S Zr S S S S Zr S S Zr S S S S Zr S S Zr S S S S Zr S S Zr S S S S Zr S S Zr S S S S Zr S S Zr S S S S Zr S S Zr S S S S Zr S S Zr S S S S Zr S S Zr S S S S Zr S S Zr S S P W P P W P P W P P W P P W P P W P P W P P W P P W P P W P P W P P W P P W P P W P P W P P W P P W P P W P P W P P W P P W P P W P P W P P W P P W P P W P P W P P W P P W P P W P P W P P W P P W P P W P P W P P W P", "substrate_atoms": 120, "positions_from_the_learned_potential_A": [[-10.0, 10.2, 6.61], [-6.37, 12.26, 6.62], [-4.55, 11.23, 8.19], [-8.18, 8.66, 9.1], [-6.37, 11.23, 10.05], [-6.36, 13.8, 10.96], [-4.55, 12.76, 12.52], [-8.18, 9.68, 12.54], [-6.36, 11.37, 15.56], [-6.36, 13.43, 15.58], [-4.55, 12.39, 17.14], [-8.18, 9.82, 18.04], [-6.36, 12.39, 19.01], [-10.0, 9.82, 19.91], [-8.18, 8.78, 21.47], [-4.55, 10.85, 21.49], [-6.36, 12.54, 24.51], [-10.0, 9.46, 24.53], [-8.18, 8.42, 26.09], [-4.54, 10.99, 26.99], [-6.36, 13.56, 27.95], [-6.37, 10.99, 28.85], [-8.18, 9.95, 30.44], [-4.56, 12.02, 30.4], [-2.73, 10.2, 6.61], [-2.73, 7.12, 6.62], [-0.91, 6.09, 8.19], [-0.91, 8.66, 9.1], [-2.73, 6.08, 10.05], [-2.73, 8.66, 10.96], [-0.91, 7.62, 12.52], [-4.55, 4.54, 12.54], [-2.73, 6.23, 15.56], [-2.73, 8.29, 15.58], [-0.91, 7.25, 17.14], [-4.55, 4.68, 18.04], [-2.73, 7.25, 19.01], [-2.73, 9.82, 19.91], [-0.91, 8.78, 21.47], [-0.91, 5.7, 21.49], [-2.73, 7.39, 24.51], [-2.73, 9.46, 24.53], [-0.91, 8.42, 26.09], [-0.91, 5.84, 26.99], [-2.73, 8.42, 27.95], [-2.72, 5.84, 28.86], [-4.56, 4.8, 30.42], [-0.9, 6.88, 30.4], [-6.36, 10.2, 6.61], [-6.37, 7.12, 6.62], [-4.55, 6.09, 8.19], [-4.55, 8.66, 9.1], [-6.37, 6.08, 10.05], [-6.36, 8.66, 10.96], [-4.55, 7.62, 12.52], [-4.55, 9.68, 12.54], [-6.36, 6.23, 15.56], [-6.36, 8.29, 15.58], [-4.55, 7.25, 17.14], [-4.55, 9.82, 18.04], [-6.36, 7.25, 19.01], [-6.36, 9.82, 19.91], [-4.55, 8.78, 21.47], [-4.55, 5.7, 21.49], [-6.36, 7.39, 24.51], [-6.36, 9.46, 24.53], [-4.55, 8.42, 26.09], [-4.54, 5.85, 27.0], [-6.36, 8.42, 27.95], [-2.72, 10.99, 28.85], [-4.54, 9.96, 30.4], [-4.54, 6.87, 30.45], [0.91, 5.06, 6.61], [0.9, 1.98, 6.62], [-8.18, 11.23, 8.19], [-8.18, 13.8, 9.1], [-10.0, 11.23, 10.05], [0.91, 3.52, 10.96], [-8.18, 12.76, 12.52], [2.73, 4.54, 12.54], [-10.0, 11.37, 15.56], [0.91, 3.15, 15.58], [-8.18, 12.39, 17.14], [2.73, 4.68, 18.04], [0.91, 2.11, 19.01], [0.91, 4.68, 19.91], [-8.18, 13.93, 21.47], [-8.18, 10.85, 21.49], [0.91, 2.25, 24.51], [0.91, 4.31, 24.53], [-8.18, 13.56, 26.09], [-8.18, 10.99, 27.0], [0.91, 3.27, 27.95], [-9.99, 10.99, 28.87], [2.73, 4.81, 30.4], [-8.18, 12.01, 30.44], [-2.73, 5.06, 6.61], [0.9, 7.12, 6.62], [-0.91, 0.95, 8.19], [-0.91, 3.52, 9.1], [0.91, 6.08, 10.05], [-2.73, 3.52, 10.96], [-0.91, 2.47, 12.52], [-0.91, 4.54, 12.54], [0.91, 6.23, 15.56], [-2.73, 3.15, 15.58], [-0.91, 2.11, 17.14], [-0.91, 4.68, 18.04], [0.91, 7.25, 19.01], [-2.73, 4.68, 19.91], [-0.91, 3.64, 21.47], [2.73, 5.7, 21.49], [0.91, 7.39, 24.51], [-2.73, 4.31, 24.53], [-0.91, 3.27, 26.09], [2.74, 5.85, 26.99], [-2.72, 3.27, 27.95], [0.91, 5.84, 28.84], [-0.9, 4.82, 30.43], [-0.92, 1.73, 30.43], [-3.87, 7.49, 49.39], [-4.03, 9.49, 47.96], [-6.59, 9.24, 48.0], [-4.46, 7.92, 46.21], [-3.75, 5.63, 46.05], [-5.88, 8.69, 44.8], [-4.64, 6.12, 43.73], [-4.97, 8.17, 42.51], [-7.51, 7.89, 42.26], [-5.38, 6.6, 40.68], [-2.85, 6.88, 40.43], [-6.76, 7.39, 39.22], [-3.75, 7.4, 38.14], [-4.06, 9.47, 36.89], [-6.58, 9.2, 36.73], [-4.47, 7.95, 34.94], [-3.73, 5.62, 34.98], [-6.0, 8.76, 33.55], [0.37, 4.92, 49.39], [0.21, 6.91, 47.96], [-2.35, 6.67, 48.0], [-0.22, 5.35, 46.21], [0.49, 3.05, 46.05], [-1.63, 6.12, 44.8], [-0.39, 3.54, 43.73], [-0.73, 5.6, 42.51], [-3.27, 5.31, 42.26], [-1.14, 4.02, 40.68], [1.4, 4.31, 40.43], [-2.51, 4.82, 39.22], [0.49, 4.82, 38.14], [0.19, 6.9, 36.89], [-2.34, 6.62, 36.73], [-0.22, 5.37, 34.94], [0.52, 3.05, 34.98], [-1.76, 6.2, 33.58], [-2.05, 10.06, 49.39], [-5.85, 6.91, 47.96], [-4.77, 11.81, 48.0], [-2.64, 10.49, 46.21], [-1.93, 8.2, 46.05], [-4.06, 11.26, 44.8], [-2.82, 8.69, 43.73], [-3.15, 10.75, 42.51], [-5.69, 10.46, 42.26], [-3.57, 9.17, 40.68], [-1.03, 9.46, 40.43], [-4.94, 9.96, 39.22], [-1.93, 9.97, 38.14], [-5.87, 6.91, 36.89], [-4.76, 11.77, 36.73], [-2.64, 10.52, 34.96], [-1.91, 8.19, 34.98], [-4.16, 11.34, 33.59], [-1.44, 2.34, 49.39], [-1.61, 4.34, 47.96], [-4.16, 4.1, 48.0], [-2.04, 2.77, 46.21], [2.31, 5.63, 46.05], [-3.45, 3.55, 44.8], [1.43, 6.12, 43.73], [-2.55, 3.03, 42.51], [-1.45, 7.89, 42.26], [0.68, 6.6, 40.68], [-0.42, 1.74, 40.43], [-0.69, 7.39, 39.22], [-1.33, 2.25, 38.14], [-1.63, 4.33, 36.89], [-4.15, 4.05, 36.73], [-2.04, 2.81, 34.95], [2.33, 5.62, 34.98], [-3.56, 3.62, 33.56], [-8.11, 10.06, 49.39], [-8.28, 12.06, 47.96], [0.08, 1.52, 48.0], [-8.7, 10.49, 46.21], [-8.0, 8.2, 46.05], [-10.12, 11.26, 44.8], [-8.88, 8.69, 43.73], [-9.21, 10.75, 42.51], [2.8, 5.31, 42.26], [-9.63, 9.17, 40.68], [-7.09, 9.46, 40.43], [-7.36, 15.11, 39.22], [-8.0, 9.97, 38.14], [-8.3, 12.05, 36.89], [0.09, 1.48, 36.73], [-8.71, 10.52, 34.94], [-7.97, 8.2, 34.98], [0.68, 1.05, 33.55], [-6.29, 12.63, 49.39], [-6.46, 14.63, 47.96], [1.9, 4.1, 48.0], [-6.88, 13.06, 46.21], [-6.18, 10.77, 46.05], [-8.3, 13.83, 44.8], [-7.06, 11.26, 43.73], [-7.39, 13.32, 42.51], [0.98, 2.74, 42.26], [-7.81, 11.74, 40.68], [-5.27, 12.03, 40.43], [-9.18, 12.54, 39.22], [-6.18, 12.54, 38.14], [-6.48, 14.62, 36.89], [1.91, 4.05, 36.73], [-6.88, 13.09, 34.94], [-6.15, 10.76, 34.97], [2.5, 3.63, 33.57]], "relaxed_positions_A": [[-10.0, 10.2, 6.61], [-6.37, 12.26, 6.62], [-4.55, 11.23, 8.19], [-8.18, 8.66, 9.1], [-6.37, 11.23, 10.05], [-6.36, 13.8, 10.96], [-4.55, 12.76, 12.52], [-8.18, 9.68, 12.54], [-6.36, 11.37, 15.56], [-6.36, 13.43, 15.58], [-4.55, 12.39, 17.14], [-8.18, 9.82, 18.04], [-6.36, 12.39, 19.01], [-10.0, 9.82, 19.91], [-8.18, 8.78, 21.47], [-4.55, 10.85, 21.49], [-6.36, 12.54, 24.51], [-10.0, 9.46, 24.53], [-8.18, 8.42, 26.09], [-4.55, 10.99, 26.98], [-6.36, 13.56, 27.96], [-6.37, 10.99, 28.85], [-8.19, 9.96, 30.45], [-4.55, 12.04, 30.39], [-2.73, 10.2, 6.61], [-2.73, 7.12, 6.62], [-0.91, 6.09, 8.19], [-0.91, 8.66, 9.1], [-2.73, 6.08, 10.05], [-2.73, 8.66, 10.96], [-0.91, 7.62, 12.52], [-4.55, 4.54, 12.54], [-2.73, 6.23, 15.56], [-2.73, 8.29, 15.58], [-0.91, 7.25, 17.14], [-4.55, 4.68, 18.04], [-2.73, 7.25, 19.01], [-2.73, 9.82, 19.91], [-0.91, 8.78, 21.47], [-0.91, 5.7, 21.49], [-2.73, 7.39, 24.51], [-2.73, 9.46, 24.53], [-0.91, 8.42, 26.09], [-0.91, 5.84, 26.98], [-2.73, 8.42, 27.96], [-2.73, 5.84, 28.86], [-4.56, 4.8, 30.41], [-0.9, 6.89, 30.4], [-6.36, 10.2, 6.61], [-6.37, 7.12, 6.62], [-4.55, 6.09, 8.19], [-4.55, 8.66, 9.1], [-6.37, 6.08, 10.05], [-6.36, 8.66, 10.96], [-4.55, 7.62, 12.52], [-4.55, 9.68, 12.54], [-6.36, 6.23, 15.56], [-6.36, 8.29, 15.58], [-4.55, 7.25, 17.14], [-4.55, 9.82, 18.04], [-6.36, 7.25, 19.01], [-6.36, 9.82, 19.91], [-4.55, 8.78, 21.47], [-4.55, 5.7, 21.49], [-6.36, 7.39, 24.51], [-6.36, 9.46, 24.53], [-4.55, 8.42, 26.09], [-4.54, 5.85, 26.98], [-6.36, 8.42, 27.96], [-2.73, 11.0, 28.85], [-4.53, 9.97, 30.42], [-4.54, 6.87, 30.46], [0.91, 5.06, 6.61], [0.9, 1.98, 6.62], [-8.18, 11.23, 8.19], [-8.18, 13.8, 9.1], [-10.0, 11.23, 10.05], [0.91, 3.52, 10.96], [-8.18, 12.76, 12.52], [2.73, 4.54, 12.54], [-10.0, 11.37, 15.56], [0.91, 3.15, 15.58], [-8.18, 12.39, 17.14], [2.73, 4.68, 18.04], [0.91, 2.11, 19.01], [0.91, 4.68, 19.91], [-8.18, 13.93, 21.47], [-8.18, 10.85, 21.49], [0.91, 2.25, 24.51], [0.91, 4.31, 24.53], [-8.18, 13.56, 26.09], [-8.18, 10.99, 26.99], [0.91, 3.27, 27.96], [-10.0, 11.0, 28.86], [2.74, 4.8, 30.39], [-8.18, 12.03, 30.43], [-2.73, 5.06, 6.61], [0.9, 7.12, 6.62], [-0.91, 0.95, 8.19], [-0.91, 3.52, 9.1], [0.91, 6.08, 10.05], [-2.73, 3.52, 10.96], [-0.91, 2.47, 12.52], [-0.91, 4.54, 12.54], [0.91, 6.23, 15.56], [-2.73, 3.15, 15.58], [-0.91, 2.11, 17.14], [-0.91, 4.68, 18.04], [0.91, 7.25, 19.01], [-2.73, 4.68, 19.91], [-0.91, 3.64, 21.47], [2.73, 5.7, 21.49], [0.91, 7.39, 24.51], [-2.73, 4.31, 24.53], [-0.91, 3.27, 26.09], [2.73, 5.85, 26.98], [-2.73, 3.27, 27.96], [0.91, 5.85, 28.85], [-0.91, 4.82, 30.43], [-0.92, 1.73, 30.45], [-3.86, 7.5, 49.39], [-4.03, 9.49, 47.96], [-6.58, 9.25, 48.0], [-4.45, 7.93, 46.22], [-3.75, 5.63, 46.05], [-5.87, 8.7, 44.8], [-4.63, 6.12, 43.73], [-4.96, 8.18, 42.51], [-7.5, 7.89, 42.26], [-5.38, 6.6, 40.68], [-2.84, 6.89, 40.43], [-6.75, 7.4, 39.22], [-3.75, 7.39, 38.15], [-4.06, 9.49, 36.9], [-6.61, 9.21, 36.7], [-4.48, 7.94, 35.02], [-3.73, 5.61, 34.92], [-5.97, 8.72, 33.56], [0.38, 4.92, 49.39], [0.22, 6.92, 47.96], [-2.34, 6.68, 48.0], [-0.21, 5.35, 46.22], [0.5, 3.06, 46.05], [-1.62, 6.13, 44.8], [-0.39, 3.55, 43.73], [-0.72, 5.61, 42.51], [-3.26, 5.32, 42.26], [-1.13, 4.03, 40.68], [1.4, 4.32, 40.43], [-2.51, 4.83, 39.22], [0.5, 4.82, 38.15], [0.18, 6.92, 36.9], [-2.37, 6.63, 36.7], [-0.23, 5.36, 35.03], [0.52, 3.04, 34.92], [-1.72, 6.15, 33.58], [-2.04, 10.07, 49.39], [-5.84, 6.92, 47.96], [-4.76, 11.82, 48.0], [-2.63, 10.5, 46.22], [-1.93, 8.2, 46.05], [-4.05, 11.27, 44.8], [-2.81, 8.69, 43.73], [-3.14, 10.75, 42.51], [-5.68, 10.47, 42.26], [-3.56, 9.17, 40.68], [-1.02, 9.46, 40.43], [-4.93, 9.97, 39.22], [-1.93, 9.96, 38.15], [-5.88, 6.92, 36.9], [-4.79, 11.78, 36.7], [-2.65, 10.5, 35.04], [-1.91, 8.19, 34.93], [-4.13, 11.29, 33.59], [-1.44, 2.35, 49.39], [-1.6, 4.35, 47.96], [-4.16, 4.1, 48.0], [-2.03, 2.78, 46.22], [2.32, 5.63, 46.05], [-3.44, 3.55, 44.8], [1.43, 6.12, 43.73], [-2.54, 3.04, 42.51], [-1.44, 7.89, 42.26], [0.68, 6.6, 40.68], [-0.41, 1.75, 40.43], [-0.69, 7.4, 39.22], [-1.32, 2.25, 38.15], [-1.63, 4.35, 36.9], [-4.18, 4.06, 36.7], [-2.05, 2.79, 35.03], [2.34, 5.61, 34.92], [-3.53, 3.57, 33.56], [-8.1, 10.07, 49.39], [-8.27, 12.06, 47.96], [0.09, 1.53, 48.0], [-8.7, 10.5, 46.22], [-7.99, 8.2, 46.05], [-10.11, 11.27, 44.8], [-8.87, 8.69, 43.73], [-9.21, 10.75, 42.51], [2.8, 5.32, 42.26], [-9.62, 9.17, 40.68], [-7.08, 9.46, 40.43], [-7.35, 15.12, 39.22], [-7.99, 9.96, 38.15], [-8.3, 12.06, 36.9], [0.06, 1.49, 36.7], [-8.73, 10.51, 35.03], [-7.97, 8.19, 34.93], [0.71, 1.0, 33.56], [-6.29, 12.64, 49.39], [-6.45, 14.64, 47.96], [1.9, 4.1, 48.0], [-6.88, 13.07, 46.22], [-6.17, 10.78, 46.05], [-8.29, 13.84, 44.8], [-7.05, 11.27, 43.73], [-7.39, 13.32, 42.51], [0.98, 2.75, 42.26], [-7.8, 11.75, 40.68], [-5.26, 12.03, 40.43], [-9.17, 12.54, 39.22], [-6.17, 12.53, 38.15], [-6.48, 14.63, 36.9], [1.88, 4.06, 36.7], [-6.9, 13.08, 35.03], [-6.15, 10.76, 34.92], [2.53, 3.58, 33.58]], "largest_force_eV_per_A": 0.046}, "run_times": ["structure search with the learned potential PET-MAD and D3 (228 atoms): 277 s on 16 vCPUs (AMD EPYC).", "r²SCAN+rVV10 potentials and edges of a bulk crystal in our DFT code (8 atoms): 8 s on 16 vCPUs (AMD EPYC).", "HSE06 band edges of a bulk crystal in our DFT code (8 atoms): 9 s on 16 vCPUs (AMD EPYC).", "r²SCAN+rVV10 relaxation of a slab in our DFT code, 3 runs (108 to 228 atoms): 124 to 717 s each on 16 vCPUs (AMD EPYC, Intel Xeon).", "r²SCAN+rVV10 single point of a slab in our DFT code (228 atoms): 259 s on 60 vCPUs (Intel Xeon).", "r²SCAN+rVV10 single point of a slab in our DFT code, 2 runs (108 to 120 atoms): 36 to 123 s each on 16 vCPUs (AMD EPYC)."]}